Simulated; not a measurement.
{"material": "Pnma SrCaSi(100) on F-43m InAs(110)", "family": "junctions of semiconductors and insulators", "design": {"substrate": "InAs", "film": "SrCaSi", "fit": 1}, "method": "One abrupt interface between two stoichiometric slabs in vacuum, at 0 K, with the film strained to the substrate. Indices are on the axes of each space group's standard setting. Each crystal was relaxed beforehand in r²SCAN+rVV10 in VASP. The learned potential PET-MAD ranked its faces and endings, and with D3 chose the arrangement, and but for magnetic metals and some other magnets set the film's thinning and inner displacements and each slab's far face, which DFT holds as they are. r²SCAN+rVV10 in our DFT code (PAW, 480 eV, dipole correction) relaxed up to 6 Å on each side of the interface, and the same atoms of each slab alone, for up to three pairs of endings. The values are those of the pair with the highest work of separation less the cost of its two cuts, which is the potential's less what the bare slabs gain in DFT. Band edges are those of the unstrained bulk crystals in HSE06, plus any spin–orbit shift from r²SCAN in VASP, lined up by the atoms' potentials in each slab's middle, and followed to the interface along any field there.", "check_against_measurements": {"summary": "The valence offsets were compared with published measurements on 103 pairs, whatever face was measured, and the conduction offsets on 40, many of them derived from measured gaps. They were 0.91 and 0.93 eV off (root mean square). Half of the valence offsets were within 0.38 eV, but 19 missed by over 1 eV, and the worst by 3.9 eV. Sorted afterwards, those with a face that is said to be made neutral by a partly filled plane, or with a warning of a field, did no better than predicting no change, and those with a gap of over 6 eV were about 1.2 eV off. The work and the dipole are unchecked. About a fifth of the library was added after this comparison: most of its magnets, ordered alloys and semimetals, every crystal of over 24 atoms, and those with Pr, Nd or a noble gas.", "properties": {"valence offset": {"bar": "missed, with a mean error in a change of 0.92 eV, against a bar of 0.35 and 1.76 for predicting no change", "least_change_taken_as_resolved": "0.95 eV"}, "conduction offset": {"bar": "missed, with a mean error in a change of 0.70 eV, against a bar of 0.35 and 1.42 for predicting no change", "least_change_taken_as_resolved": "0.95 eV"}}}, "known_limit": "Our DFT code often warns that a k-mesh, which is shifted off Γ, lacks the crystal's symmetry. For 107 bulk crystals with that warning, the HSE06 gaps were within 0.1 eV of VASP's. Its effect on the slabs is untested.", "warnings": ["Nothing tests how far the two crystals would react in time, or whether this interface could be grown. Other faces, endings or oxygen contents can give very different values."], "caution": "Some of these results are doubtful; see the notes after them.", "substrate": {"formula": "InAs", "space_group": "F-43m", "lattice_lengths_A": [6.088, 6.088, 6.088], "face": "(110)", "cells_in_the_ending": 1, "outer_planes_before_relaxing": "InAs, InAs at 2.2 Å", "on_the_relaxed_bare_face": "each element's outermost atom lies at a depth of 0.0 Å for As and 0.7 Å for In", "hse06_gap_eV": 0.29, "r2scan_rvv10_gap_without_spin_orbit_coupling_eV": 0.12, "spin_orbit_coupling_included": true, "bare_ionisation_energy_eV": 5.13, "bare_electron_affinity_eV": 4.84}, "film": {"formula": "SrCaSi", "space_group": "Pnma", "lattice_lengths_A": [8.066, 4.911, 9.105], "face": "(100)", "cells_in_the_ending": 1, "outer_planes_before_relaxing": "Sr, Ca at 1.0 Å, Si₂ at 1.8 Å, Ca at 2.7 Å", "on_the_relaxed_bare_face": "each element's outermost atom lies at a depth of 0.0 Å for Sr, 0.6 Å for Ca and 1.3 Å for Si", "note": "The lattice lengths are the unstrained crystal's, and the bare levels the strained film's.", "hse06_gap_eV": 0.84, "r2scan_rvv10_gap_without_spin_orbit_coupling_eV": 0.67, "spin_orbit_coupling_included": true, "bare_ionisation_energy_eV": 2.32, "bare_electron_affinity_eV": 1.48}, "fit": "3 cells of SrCaSi(100) on 5 of InAs(110), with [011] along [1-11], in 131.0 Å² and 218 atoms; the film is strained by +1.9% and −4.2% in the plane and +0.9% along its normal", "values": {"valence_offset_eV": 0.26, "conduction_offset_eV": 0.81, "work_of_separation_J_per_m2": 1.25, "shortest_distance_across_A": 2.39, "interface_dipole_eV": -2.54, "alignment": "staggered (type II), with the lower conduction edge in InAs and the higher valence edge in SrCaSi"}, "standard_errors": {"valence_offset_eV": 0.2, "conduction_offset_eV": 0.2, "interface_dipole_eV": 0.2}, "definitions": {"valence_offset_eV": "The film's valence edge less the substrate's.", "conduction_offset_eV": "The film's conduction edge less the substrate's.", "work_of_separation_J_per_m2": "The energy to part the interface into two relaxed slabs, with the film still strained.", "shortest_distance_across_A": "The shortest distance between an atom of the substrate and one of the film.", "interface_dipole_eV": "How far joining raises the film's levels against the substrate's, from where a common vacuum level puts them.", "standard_errors": "Rough allowances for tied endings, a field in a slab, charge in r²SCAN's bands or a semimetal's gap on the k-mesh. They aren't statistical, and leave out the method's own error."}, "search": ["the learned potential PET-MAD, with D3's dispersion, relaxed 32 placings, and has a work of separation of 1.27 J/m² for this one", "InAs ends, before relaxing and in one cell of its face, in InAs, InAs at 2.2 Å", "SrCaSi ends, before relaxing and in one cell of its face, in Sr, Ca at 1.0 Å, Si₂ at 1.8 Å, Ca at 2.7 Å"], "other_endings": [], "bonding": "shortest distance across 2.39 Å (Si–As, the film's atom first); contacts within 1.17 times their covalent radii and 0.7 Å of both atoms' shortest: Si–As 1.5 per nm² at 2.39–2.44 Å, Si–In 2.3 per nm² at 2.70–2.80 Å, Ca–As 3.1 per nm² at 2.91–3.03 Å, Sr–As 5.3 per nm² at 3.00–3.45 Å, Ca–In 2.3 per nm² at 3.04–3.40 Å, Sr–In 3.8 per nm² at 3.29–3.66 Å", "structure": {"cell_A": [[-8.609, 6.088, 0.0], [-4.305, -12.175, 0.0], [0.0, 0.0, 60.48]], "symbols": "In As In As In As In As In As In As In As In As In As In As In As In As In As In As In As In As In As In As In As In As In As In As In As In As In As In As In As In As In As In As In As In As In As In As In As In As In As In As In As In As In As In As In As In As In As In As In As In As In As In As In As In As In As In As In As Sr Ca Si Si Ca Sr Sr Ca Si Si Ca Sr Sr Ca Si Si Ca Sr Sr Ca Si Si Ca Sr Sr Ca Si Si Ca Sr Sr Ca Si Si Ca Sr Sr Ca Si Si Ca Sr Sr Ca Si Si Ca Sr Sr Ca Si Si Ca Sr Sr Ca Si Si Ca Sr Sr Ca Si Si Ca Sr Sr Ca Si Si Ca Sr Sr Ca Si Si Ca Sr Sr Ca Si Si Ca Sr Sr Ca Si Si Ca Sr Sr Ca Si Si Ca Sr Sr Ca Si Si Ca Sr Sr Ca Si Si Ca Sr", "substrate_atoms": 110, "positions_from_the_learned_potential_A": [[-8.61, -5.65, 7.52], [-6.45, -4.37, 6.79], [-6.45, -3.05, 9.1], [-8.6, -1.53, 9.22], [-8.61, -6.07, 11.37], [-6.45, -4.53, 11.32], [-6.46, -3.04, 13.49], [-8.61, -1.52, 13.49], [-4.3, -0.0, 15.64], [-6.46, -4.57, 15.64], [-6.46, -3.04, 17.8], [-4.3, -1.52, 17.8], [-8.61, -6.09, 19.95], [-6.46, -4.57, 19.95], [-6.46, -3.04, 22.1], [-8.61, -1.52, 22.1], [-8.57, -6.09, 24.19], [-6.43, -4.57, 24.24], [-6.59, -2.89, 26.24], [-8.59, -1.24, 26.75], [-9.2, -5.41, 27.74], [-6.6, -4.54, 28.33], [-8.61, 0.43, 7.52], [-6.45, 1.72, 6.79], [-6.45, 3.03, 9.1], [-8.6, 4.55, 9.22], [-8.61, 0.02, 11.37], [-6.45, 1.55, 11.32], [-6.46, 3.04, 13.49], [-8.61, 4.57, 13.49], [-8.61, -6.09, 15.64], [-6.46, 1.52, 15.64], [-6.46, 3.04, 17.8], [-8.61, -7.61, 17.8], [-8.61, 0.0, 19.95], [-6.46, 1.52, 19.95], [-6.46, 3.04, 22.1], [-8.61, 4.57, 22.1], [-8.66, -0.06, 24.34], [-6.52, 1.49, 24.19], [-6.38, 2.91, 26.38], [-8.49, 4.55, 26.66], [-8.89, 0.62, 29.78], [-6.25, 0.42, 30.14], [-4.3, -5.65, 7.52], [-2.15, -4.37, 6.79], [-2.14, -3.05, 9.1], [-4.3, -1.53, 9.22], [-4.3, -6.07, 11.37], [-2.15, -4.53, 11.32], [-2.15, -3.04, 13.49], [-4.3, -1.52, 13.49], [-0.0, -0.0, 15.64], [-2.15, -4.57, 15.64], [-2.15, -3.04, 17.8], [-8.61, 4.57, 17.8], [-4.3, -6.09, 19.95], [-2.15, -4.57, 19.95], [-2.15, -3.04, 22.1], [-4.3, -1.52, 22.1], [-4.3, -6.14, 24.29], [-2.18, -4.57, 24.26], [-2.1, -2.92, 26.29], [-4.38, -1.4, 26.44], [-4.36, -6.05, 28.47], [-2.33, -4.32, 28.49], [-4.3, 0.43, 7.52], [-6.45, -10.45, 6.79], [-6.45, -9.14, 9.1], [-8.6, -7.62, 9.22], [-4.3, 0.02, 11.37], [-6.45, -10.62, 11.32], [-6.46, -9.13, 13.49], [-8.61, -7.61, 13.49], [-4.3, -6.09, 15.64], [-2.15, 1.52, 15.64], [-6.46, -9.13, 17.8], [-4.3, -7.61, 17.8], [-4.3, 0.0, 19.95], [-2.15, 1.52, 19.95], [-6.46, -9.13, 22.1], [-8.61, -7.61, 22.1], [-4.34, 0.02, 24.2], [-2.15, 1.49, 24.27], [-6.46, -9.19, 26.42], [-8.63, -7.59, 26.38], [-4.94, 0.94, 27.84], [-2.42, 1.41, 28.65], [-4.3, -11.74, 7.52], [-10.76, -4.37, 6.79], [-10.75, -3.05, 9.1], [-4.3, -7.62, 9.22], [-4.3, -12.15, 11.37], [-10.76, -4.53, 11.32], [-10.76, -3.04, 13.49], [-4.3, -7.61, 13.49], [-8.61, -0.0, 15.64], [-10.76, -4.57, 15.64], [-10.76, -3.04, 17.8], [-8.61, -1.52, 17.8], [0.0, 0.0, 19.95], [-10.76, -4.57, 19.95], [-10.76, -3.04, 22.1], [-4.3, -7.61, 22.1], [-8.58, 6.05, 24.33], [-10.73, -4.58, 24.2], [-10.42, -3.11, 26.35], [-4.17, -7.81, 26.42], [-0.66, -0.66, 29.15], [-10.81, -5.34, 29.96], [-3.68, -7.22, 53.69], [-5.41, -3.88, 53.08], [-2.37, -4.59, 52.42], [-6.78, -1.55, 51.87], [-9.62, -1.16, 51.26], [-3.63, -2.21, 50.31], [-4.27, -6.13, 49.93], [-6.88, -1.19, 48.86], [-9.78, -0.71, 48.2], [-5.47, -3.75, 47.93], [-2.57, -4.24, 47.23], [-4.28, -1.04, 46.21], [-3.65, -7.27, 45.85], [-5.36, -4.08, 44.84], [-2.45, -4.56, 44.14], [-6.76, -1.52, 43.86], [-9.66, -1.04, 43.16], [-3.65, -2.2, 42.14], [-4.28, -6.12, 41.78], [-6.87, -1.19, 40.77], [-9.78, -0.71, 40.07], [-5.47, -3.75, 39.79], [-2.57, -4.24, 39.1], [-4.28, -1.04, 38.08], [-3.65, -7.27, 37.72], [-5.36, -4.08, 36.7], [-2.45, -4.56, 36.0], [-6.76, -1.52, 35.73], [-9.65, -1.03, 35.03], [-3.52, -2.05, 33.92], [-4.42, -6.17, 33.88], [-6.78, -1.17, 32.65], [-9.69, -0.76, 32.0], [-5.53, -3.77, 32.11], [-2.94, -4.72, 31.22], [-4.48, -2.2, 29.48], [-7.98, 0.89, 53.69], [-1.11, -1.85, 53.08], [-6.67, 3.53, 52.42], [-2.48, 0.48, 51.87], [-5.32, 0.87, 51.26], [-12.24, -6.27, 50.31], [-8.57, 1.99, 49.93], [-2.57, 0.84, 48.86], [-5.47, 1.32, 48.2], [-1.17, -1.72, 47.93], [-6.87, 3.88, 47.23], [-4.28, -11.19, 46.21], [-7.95, 0.84, 45.85], [-1.05, -2.05, 44.84], [-6.76, 3.55, 44.14], [-2.46, 0.51, 43.86], [-5.36, 0.99, 43.16], [-12.25, -6.26, 42.14], [-8.58, 2.0, 41.78], [-2.57, 0.84, 40.77], [-5.47, 1.32, 40.07], [-1.17, -1.72, 39.79], [-6.87, 3.88, 39.1], [-4.28, -11.19, 38.08], [-7.95, 0.84, 37.72], [-1.05, -2.05, 36.7], [-6.76, 3.55, 36.0], [-2.46, 0.51, 35.73], [-5.33, 0.96, 35.09], [-12.33, -6.28, 33.88], [-8.5, 2.04, 33.55], [-2.58, 1.09, 31.6], [-5.55, 1.48, 32.18], [-1.1, -1.9, 31.47], [-6.62, 3.78, 30.5], [-4.26, -9.2, 29.28], [-7.98, -9.25, 53.69], [-9.72, -5.91, 53.08], [-6.67, -6.62, 52.42], [-11.09, -3.58, 51.87], [-5.32, -9.28, 51.26], [-7.93, -4.24, 50.31], [-8.57, -8.16, 49.93], [-11.18, -3.22, 48.86], [-5.47, -8.83, 48.2], [-9.77, -5.78, 47.93], [-6.87, -6.26, 47.23], [-8.58, -3.07, 46.21], [-7.95, -9.3, 45.85], [-9.66, -6.11, 44.84], [-6.76, -6.59, 44.14], [-11.07, -3.55, 43.86], [-5.36, -9.16, 43.16], [-7.95, -4.23, 42.14], [-8.58, -8.15, 41.78], [-11.18, -3.22, 40.77], [-5.47, -8.83, 40.07], [-9.77, -5.78, 39.79], [-6.87, -6.26, 39.1], [-8.58, -3.07, 38.08], [-7.95, -9.3, 37.72], [-9.66, -6.11, 36.7], [-6.76, -6.59, 36.0], [-11.07, -3.55, 35.73], [-5.36, -9.26, 35.03], [-7.96, -4.21, 34.05], [-8.47, -8.21, 33.61], [-11.22, -3.25, 32.54], [-5.43, -8.66, 32.17], [-9.67, -5.93, 31.95], [-6.71, -6.21, 30.77], [-8.56, -2.88, 29.84]], "relaxed_positions_A": [[-8.61, -5.65, 7.52], [-6.45, -4.37, 6.79], [-6.45, -3.05, 9.1], [-8.6, -1.53, 9.22], [-8.61, -6.07, 11.37], [-6.45, -4.53, 11.32], [-6.46, -3.04, 13.49], [-8.61, -1.52, 13.49], [-4.3, 0.0, 15.64], [-6.46, -4.57, 15.64], [-6.46, -3.04, 17.8], [-4.3, -1.52, 17.8], [-8.61, -6.09, 19.95], [-6.46, -4.57, 19.95], [-6.46, -3.04, 22.1], [-8.61, -1.52, 22.1], [-8.6, -6.12, 24.25], [-6.46, -4.58, 24.23], [-6.58, -2.85, 26.2], [-8.6, -1.18, 26.53], [-9.2, -5.23, 27.87], [-6.69, -4.28, 28.46], [-8.61, 0.43, 7.52], [-6.45, 1.72, 6.79], [-6.45, 3.03, 9.1], [-8.6, 4.55, 9.22], [-8.61, 0.02, 11.37], [-6.45, 1.55, 11.32], [-6.46, 3.04, 13.49], [-8.61, 4.57, 13.49], [-8.61, -6.09, 15.64], [-6.46, 1.52, 15.64], [-6.46, 3.04, 17.8], [-8.61, -7.61, 17.8], [-8.61, 0.0, 19.95], [-6.46, 1.52, 19.95], [-6.46, 3.04, 22.1], [-8.61, 4.57, 22.1], [-8.65, 0.04, 24.24], [-6.47, 1.54, 24.21], [-6.32, 2.92, 26.46], [-8.5, 4.48, 26.66], [-9.14, 1.5, 30.47], [-6.48, 0.43, 30.23], [-4.3, -5.65, 7.52], [-2.15, -4.37, 6.79], [-2.14, -3.05, 9.1], [-4.3, -1.53, 9.22], [-4.3, -6.07, 11.37], [-2.15, -4.53, 11.32], [-2.15, -3.04, 13.49], [-4.3, -1.52, 13.49], [0.0, 0.0, 15.64], [-2.15, -4.57, 15.64], [-2.15, -3.04, 17.8], [-8.61, 4.57, 17.8], [-4.3, -6.09, 19.95], [-2.15, -4.57, 19.95], [-2.15, -3.04, 22.1], [-4.3, -1.52, 22.1], [-4.3, -6.1, 24.25], [-2.2, -4.51, 24.28], [-2.13, -3.03, 26.48], [-4.37, -1.42, 26.51], [-4.73, -6.1, 28.22], [-2.45, -4.63, 28.53], [-4.3, 0.43, 7.52], [-6.45, -10.45, 6.79], [-6.45, -9.14, 9.1], [-8.6, -7.62, 9.22], [-4.3, 0.02, 11.37], [-6.45, -10.62, 11.32], [-6.46, -9.13, 13.49], [-8.61, -7.61, 13.49], [-4.3, -6.09, 15.64], [-2.15, 1.52, 15.64], [-6.46, -9.13, 17.8], [-4.3, -7.61, 17.8], [-4.3, 0.0, 19.95], [-2.15, 1.52, 19.95], [-6.46, -9.13, 22.1], [-8.61, -7.61, 22.1], [-4.35, -0.02, 24.25], [-2.18, 1.46, 24.25], [-6.54, -9.24, 26.43], [-8.62, -7.5, 26.51], [-5.02, 0.86, 27.98], [-2.4, 1.34, 28.66], [-4.3, -11.74, 7.52], [-10.76, -4.37, 6.79], [-10.75, -3.05, 9.1], [-4.3, -7.62, 9.22], [-4.3, -12.15, 11.37], [-10.76, -4.53, 11.32], [-10.76, -3.04, 13.49], [-4.3, -7.61, 13.49], [-8.61, 0.0, 15.64], [-10.76, -4.57, 15.64], [-10.76, -3.04, 17.8], [-8.61, -1.52, 17.8], [0.0, 0.0, 19.95], [-10.76, -4.57, 19.95], [-10.76, -3.04, 22.1], [-4.3, -7.61, 22.1], [-8.61, 6.01, 24.38], [-10.77, -4.61, 24.19], [-10.42, -3.08, 26.31], [-4.25, -7.86, 26.27], [-0.42, -0.61, 29.14], [-10.74, -5.25, 30.08], [-3.56, -7.27, 53.83], [-5.3, -3.93, 53.22], [-2.25, -4.64, 52.56], [-6.67, -1.59, 52.01], [-9.51, -1.2, 51.4], [-3.51, -2.26, 50.44], [-4.15, -6.18, 50.07], [-6.76, -1.23, 48.99], [-9.66, -0.76, 48.34], [-5.36, -3.8, 48.07], [-2.45, -4.28, 47.37], [-4.16, -1.09, 46.35], [-3.53, -7.32, 45.99], [-5.24, -4.13, 44.97], [-2.34, -4.61, 44.28], [-6.65, -1.57, 44.0], [-9.55, -1.09, 43.3], [-3.53, -2.25, 42.28], [-4.16, -6.16, 41.92], [-6.76, -1.24, 40.9], [-9.66, -0.76, 40.21], [-5.36, -3.8, 39.93], [-2.45, -4.28, 39.23], [-4.16, -1.09, 38.22], [-3.53, -7.32, 37.86], [-5.24, -4.13, 36.84], [-2.34, -4.61, 36.14], [-6.65, -1.57, 35.86], [-9.56, -1.06, 35.17], [-3.42, -2.14, 33.95], [-4.26, -6.12, 34.07], [-6.74, -1.25, 32.73], [-9.66, -0.62, 32.22], [-5.42, -3.85, 32.19], [-3.49, -5.81, 30.98], [-4.19, -2.24, 29.7], [-7.87, 0.85, 53.83], [-0.99, -1.9, 53.22], [-6.56, 3.48, 52.56], [-2.36, 0.44, 52.01], [-5.2, 0.82, 51.4], [-12.12, -6.32, 50.44], [-8.46, 1.94, 50.07], [-2.46, 0.8, 48.99], [-5.36, 1.27, 48.34], [-1.05, -1.77, 48.07], [-6.76, 3.84, 47.37], [-4.16, -11.24, 46.35], [-7.84, 0.8, 45.99], [-0.94, -2.1, 44.97], [-6.64, 3.51, 44.28], [-2.34, 0.46, 44.0], [-5.24, 0.94, 43.3], [-12.14, -6.3, 42.28], [-8.47, 1.95, 41.92], [-2.46, 0.79, 40.9], [-5.36, 1.27, 40.21], [-1.05, -1.77, 39.93], [-6.76, 3.84, 39.23], [-4.16, -11.24, 38.22], [-7.84, 0.8, 37.86], [-0.94, -2.1, 36.84], [-6.64, 3.51, 36.14], [-2.34, 0.46, 35.86], [-5.22, 0.9, 35.15], [-12.2, -6.32, 34.07], [-8.4, 2.01, 33.73], [-2.43, 1.16, 31.6], [-5.39, 1.32, 32.21], [-0.86, -1.99, 31.41], [-6.4, 3.72, 30.57], [-4.25, -9.2, 29.21], [-7.87, -9.3, 53.83], [-9.6, -5.96, 53.22], [-6.56, -6.66, 52.56], [-10.97, -3.62, 52.01], [-5.2, -9.32, 51.4], [-7.82, -4.29, 50.44], [-8.46, -8.21, 50.07], [-11.07, -3.26, 48.99], [-5.36, -8.87, 48.34], [-9.66, -5.83, 48.07], [-6.76, -6.31, 47.37], [-8.47, -3.12, 46.35], [-7.84, -9.35, 45.99], [-9.55, -6.16, 44.97], [-6.64, -6.64, 44.28], [-10.95, -3.59, 44.0], [-5.24, -9.2, 43.3], [-7.84, -4.27, 42.28], [-8.47, -8.19, 41.92], [-11.06, -3.27, 40.9], [-5.36, -8.87, 40.21], [-9.66, -5.83, 39.93], [-6.76, -6.31, 39.23], [-8.47, -3.12, 38.22], [-7.84, -9.35, 37.86], [-9.55, -6.16, 36.84], [-6.64, -6.64, 36.14], [-10.95, -3.59, 35.86], [-5.24, -9.27, 35.06], [-7.87, -4.28, 34.19], [-8.4, -8.24, 33.7], [-11.05, -3.24, 32.5], [-5.29, -8.47, 32.15], [-9.71, -6.02, 32.09], [-6.96, -6.12, 30.79], [-8.53, -2.02, 29.5]], "largest_force_eV_per_A": 0.051}, "notes_on_the_results": {"warnings": ["r²SCAN all but closes InAs's gap, so its edges are less sure.", "The slab of SrCaSi carries a field, by which its levels are put 0.13 eV higher at the interface than in its middle. The values are less sure for that.", "In r²SCAN's narrower gaps the two crystals' bands overlap, so charge that passes between them may make the offsets too small.", "The joined cell has rearranged, moving an atom of In in InAs by 2.5 Å and an atom of Sr in SrCaSi by 2.2 Å, and another search could end elsewhere.", "The crystals have begun to react or mix, and the values include that. These atoms have lost at least half of their shortest bonds to their own crystal, and are bonded to the other: 1 Sr of SrCaSi (from Si to As)."]}, "run_times": ["structure search with the learned potential PET-MAD and D3 (218 atoms): 449 s on 16 vCPUs (Intel Xeon).", "r²SCAN+rVV10 potentials and edges of a bulk crystal in our DFT code, 2 runs (2 to 12 atoms): 4 to 6 s each on 16 vCPUs (AMD EPYC).", "HSE06 band edges of a bulk crystal in our DFT code, 2 runs (2 to 12 atoms): 6 to 9 s each on 16 vCPUs (AMD EPYC).", "r²SCAN+rVV10 relaxation of a slab in our DFT code, 3 runs (108 to 218 atoms): 226 to 3,849 s each on 16 vCPUs (AMD EPYC, Intel Xeon).", "r²SCAN+rVV10 single point of a slab in our DFT code, 3 runs (108 to 218 atoms): 52 to 785 s each on 16 vCPUs (AMD EPYC, Intel Xeon)."]}